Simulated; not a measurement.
{"series": "Adsorption of the secondary amines on Ir(111), with a quarter layer of O in fcc hollows (2×2)", "what_changes": "the alkyl groups", "about": "These values are gathered from the members' own records, and the series may have further members that aren't given here. A pair of members is compared in the methods that have both. The methods disagree on it if two put it in opposite orders, each by more than any stated margin, and it's otherwise too close to tell if one is within that margin. Signs are counted likewise. A percentage is null where the mean size is within the margin. Agreement between methods doesn't show that they're right.", "quantities": [{"quantity": "adsorption energy, in eV", "methods_and_checks": ["Plane-wave PAW DFT, with one adsorbate in a periodic slab's cell. A learned potential proposed the poses, r²SCAN+rVV10 relaxed the best, and the other functionals took its lowest structure, which they relaxed again on metals and left as it was elsewhere, so another form may be lower in them. Each value is for the lowest structure found in which the adsorbate stays whole, counted from the clean slab and the free adsorbate, and is negative for binding. A member that reacted in every start, or in effect in its lowest structure, is missing. Reactions weren't searched for and no barrier was calculated, so a member with no remark on a lower product may be only metastable too. Members can also differ in their cell, as each one's coverage shows, and unlike surfaces in their slab's thickness and in how fully they're ended."], "members": [{"member": "HNMe2", "note": "1.0 per nm²; N bonded to the surface's Ir at 2.20 Å; its class is unchecked against measurements", "r²SCAN+rVV10": -1.84, "rev-vdW-DF2": -1.61, "vdW-DF2": -1.22}, {"member": "HNEtMe", "note": "1.0 per nm²; N bonded to the surface's Ir at 2.20 Å; its class is unchecked against measurements", "r²SCAN+rVV10": -1.83, "rev-vdW-DF2": -1.6, "vdW-DF2": -1.19}, {"member": "HNEt2", "note": "1.0 per nm²; N bonded to the surface's Ir at 2.23 Å, hydrogen-bonded; its class is unchecked against measurements", "r²SCAN+rVV10": -1.81, "rev-vdW-DF2": -1.56, "vdW-DF2": -1.16}], "agreement": {"margin": 0.05, "all methods": {"on_each_member's_sign": {"agree": 3, "disagree": 0}, "on_each_pair's_order": {"agree": 0, "disagree": 0, "too_close_to_tell": 3}}, "rev-vdW-DF2 against r²SCAN+rVV10": {"on_each_member's_sign": {"agree": 3, "disagree": 0}, "on_each_pair's_order": {"agree": 0, "disagree": 0, "too_close_to_tell": 3}, "mean_difference": 0.237, "mean_absolute_difference_as_percent_of_the_mean_size": 13.0, "mean_absolute_difference_in_changes_between_members_as_percent_of_their_mean_size": null}, "vdW-DF2 against r²SCAN+rVV10": {"on_each_member's_sign": {"agree": 3, "disagree": 0}, "on_each_pair's_order": {"agree": 0, "disagree": 0, "too_close_to_tell": 3}, "mean_difference": 0.637, "mean_absolute_difference_as_percent_of_the_mean_size": 34.9, "mean_absolute_difference_in_changes_between_members_as_percent_of_their_mean_size": null}}}]}